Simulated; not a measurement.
{"series": "Thermal ALD from MoO2Cl2 and SiCl4 and then H2", "what_changes": "the film or its face", "about": "These values are gathered from the members' own records, and the series may have further members that aren't given here. A pair of members is compared in the methods that have both. The methods disagree on it if two put it in opposite orders, each by more than any stated margin, and it's otherwise too close to tell if one is within that margin. Signs are counted likewise. A percentage is null where the mean size is within the margin. Agreement between methods doesn't show that they're right.", "quantities": [{"quantity": "the width of the film's window of self-limited growth up to 400 °C, in K (25 for each temperature in it)", "methods_and_checks": ["Our own mean-field simulations of thermal ALD on one face of the film, every 25 °C from 50 to 650 °C, with rate constants from plane-wave DFT: rev-vdW-DF2's structures and vibrations, and each functional's single points. Doses are 10 Pa of the precursor for 2 s and 100 Pa of each co-reactant for 10 s. optB88-vdW is close kin to rev-vdW-DF2, and RPBE has no dispersion, which can give a molecule a false barrier to landing. The model has only the film's own surface and buries free carbon only where a quantity says so, so it can miss the decomposition that ends a real window. It assumes that by-products never return, so that an uphill cycle can run, that a dose of Si or B limits itself, and that just one layer of a compound film can react in a cycle, and mixes freely. It also assumes that H and a co-reactant's own species don't crowd the precursor's, though in DFT's layers they do. Many windows rest on that, so a note gives rev-vdW-DF2's value with shared crowding where it differs. Each cycle has its own list of steps, whose choice can change a carbon-bearing precursor's growth hundreds of times, and decide whether there is any. A full layer can jam, since a step's products need their whole size in it, which can give a false lack of growth. Growth can be very sensitive to those sizes: making one residue 7% smaller cut one cycle's a hundredfold, and giving fragments that differ only in H their own sizes, in place of one, moved some onsets by over 200 K, in several functionals alike. Growth counts as the film's where it's near its composition, the precursor doesn't go on depositing with its residues, and no one foreign solid stays favoured, with over one atom a nm² of its foreign elements on the face, through all the doses (in unlimited growth, the precursor's) of the last cycle, or of most of the last ones where they swing. One usually is after some dose, so a real film may be impure. Growth doesn't count as self-limited where a longer dose of the precursor, or of a co-reactant with Al or Zn, was found to raise the deposit steeply, to several layers. All four functionals put every checked deposition from a halide, a carbonyl or RuO4 too far uphill, by about half of its enthalpy's mean size, so a lack of growth, or etching, may be false even where they agree. This model missed our pass mark against published processes (70% of each outcome right, and temperatures within 50 K, better than guessing their median and 75% in order). So did an earlier version, whose cases guided its changes. It ran at its own doses, on flat faces, and is fitted to no case, but wasn't built blind to any. Growth counted, self-limited or not, at any temperature that the paper tried, unless one foreign solid stayed favoured. The figures are rev-vdW-DF2's. Its new cases are too few for a pass. Of 6 processes that grew the metal, it grew it in 3, but all of those are just old cases with one more dose. In 6 that grew an oxide or a nitride, it grew no metal, but nothing else either. For 7 precursors, its temperatures of decomposition were a mean 219 K from the published ones (42% of the absolute temperature; +162 K with its sign), or 120 K (23%; +40 K) if their carbon can become graphite, against 85 K for guessing their median. Many of the published ones are only upper bounds, and one is disputed. On the old cases, which are no test of the changes, it grew the metal in 19 of the 24 that did (RPBE in 4, and rev-vdW-DF2 in 2 if every adsorbate crowds every other), and wrongly in 3 of the 11 that didn't. It was off by 78 K (16%; +58 K) in 18 lowest reported temperatures of growth, against 47 K for guessing, and by 267 K (50%; +255 K) in 8 of decomposition, or 126 K (24%; +37 K) with graphite, against 86 K. Temperatures outside 50 to 650 °C count as those ends, and without graphite 9 of the 15 precursors didn't decompose below 650 °C. Most of the processes that grew the metal burn the ligands of Ru, Rh or Ir, and none confirms the model's growth from a chloride, or of a silicide or an aluminide. The model also missed our pass mark on published processes for Co, Cu, Ni, Pt, W and four nitrides, with no silicide or aluminide among them. They were listed beforehand, but the model was then changed after runs on closely related cycles, and a few weren't calculated. In rev-vdW-DF2 it grew the metal in 13 of 15 that did (7 if every adsorbate crowds every other, and 4 in RPBE), though two of those were only a Cu precursor's own decomposition. The count stayed at 13 until more of nitrogen's steps were added, which made it 14, but that came after these results had been seen, so the gain is no test. It grew the metal in just 2 of 12 more that had been set aside as poorer tests. It grew a conducting nitride in 2 of 10 that did, and only from 450 °C. Of 28 that gave an oxide, another nitride or nothing, it wrongly grew the conductor in 11 (4 with that crowding), and nothing in 14. With O₂ or O₃ as the only co-reactant, all 12 processes of Co, Cu, Ni and W really gave oxides, but it gave the metal in 7. It was off by a mean 122 K (23% of the absolute temperature; +89 K with its sign) in 11 lowest reported temperatures of growth, most of all on the nitrides, against 79 K for guessing their median. In 11 temperatures of decomposition, many only bounds and none on Cu or Ni, it was off by 264 K (51%; +264 K), or 135 K (26%; +84 K) with graphite, against 66 K. Those figures count as 650 °C the 2 that didn't grow below that, and the 7 that didn't decompose (1 with graphite)."], "members": [{"member": "Mo₃Si(110)", "note": "SiO leaves as fast as its vapour pressure in the model allows at 550 to 650 °C in rev-vdW-DF2; 575 to 650 °C in optB88-vdW; 425 °C in RPBE. That rate is an upper bound, and the pressure can be several powers of ten off, so any etching, onset or end of growth there is unsure. At 325 °C in optB88-vdW the cycles don't settle, but swing, and their mean is given. Such swings need the model's uniform layer, and may not be real. Up to 400 °C the film is etched as MoOCl3 in only some functionals (400 °C in optB88-vdW), so that may be their error. In rev-vdW-DF2 at 325 °C a dose converts or removes nearly all of the main solid in the one layer within reach, so with a deeper reach it might go on. Near or below the simulated amounts of O*, DFT's layers rebuild the face or react, so their saturation is unsure, and a real face may go on reacting.", "rev-vdW-DF2": 0.0, "r²SCAN+rVV10": 0.0, "optB88-vdW": 0.0, "RPBE": 0.0}, {"member": "Mo₅Si₃(110)", "note": "MoOCl2 or SiO leaves as fast as its vapour pressure in the model allows at 550 to 650 °C in rev-vdW-DF2; 350 °C in r²SCAN+rVV10; 550 to 650 °C in optB88-vdW. That rate is an upper bound, and the pressure can be several powers of ten off, so any etching, onset or end of growth there is unsure. Near or below the simulated amounts of O*, DFT's layers rebuild the face or react, so their saturation is unsure, and a real face may go on reacting.", "rev-vdW-DF2": 0.0, "r²SCAN+rVV10": 0.0, "optB88-vdW": 0.0, "RPBE": 0.0}, {"member": "hexagonal MoSi₂(10-11)", "note": "Near or below the simulated amounts of O*, DFT's layers rebuild the face or react, so their saturation is unsure, and a real face may go on reacting.", "rev-vdW-DF2": 0.0, "r²SCAN+rVV10": 0.0, "optB88-vdW": 0.0, "RPBE": 0.0}, {"member": "tetragonal MoSi₂(110)", "note": "SiO leaves as fast as its vapour pressure in the model allows at 550 to 650 °C in rev-vdW-DF2; 575 to 650 °C in optB88-vdW; 425 to 525 °C in RPBE. That rate is an upper bound, and the pressure can be several powers of ten off, so any etching, onset or end of growth there is unsure.", "rev-vdW-DF2": 0.0, "r²SCAN+rVV10": 0.0, "optB88-vdW": 0.0, "RPBE": 0.0}, {"member": "tetragonal MoSi₂(112)", "note": "SiO leaves as fast as its vapour pressure in the model allows at 550 °C in rev-vdW-DF2. That rate is an upper bound, and the pressure can be several powers of ten off, so any etching, onset or end of growth there is unsure. Near or below the simulated amounts of O*, DFT's layers rebuild the face or react, so their saturation is unsure, and a real face may go on reacting.", "rev-vdW-DF2": 0.0, "r²SCAN+rVV10": 0.0, "optB88-vdW": 0.0, "RPBE": 0.0}], "agreement": {"margin": 25.0, "all methods but RPBE": {"on_each_member's_sign": {"agree": 0, "disagree": 0, "too_close_to_tell": 5}, "on_each_pair's_order": {"agree": 0, "disagree": 0, "too_close_to_tell": 10}}, "all methods": {"on_each_member's_sign": {"agree": 0, "disagree": 0, "too_close_to_tell": 5}, "on_each_pair's_order": {"agree": 0, "disagree": 0, "too_close_to_tell": 10}}, "r²SCAN+rVV10 against rev-vdW-DF2": {"on_each_member's_sign": {"agree": 0, "disagree": 0, "too_close_to_tell": 5}, "on_each_pair's_order": {"agree": 0, "disagree": 0, "too_close_to_tell": 10}, "mean_difference": 0.0, "mean_absolute_difference_as_percent_of_the_mean_size": null, "mean_absolute_difference_in_changes_between_members_as_percent_of_their_mean_size": null}, "optB88-vdW against rev-vdW-DF2": {"on_each_member's_sign": {"agree": 0, "disagree": 0, "too_close_to_tell": 5}, "on_each_pair's_order": {"agree": 0, "disagree": 0, "too_close_to_tell": 10}, "mean_difference": 0.0, "mean_absolute_difference_as_percent_of_the_mean_size": null, "mean_absolute_difference_in_changes_between_members_as_percent_of_their_mean_size": null}, "RPBE against rev-vdW-DF2": {"on_each_member's_sign": {"agree": 0, "disagree": 0, "too_close_to_tell": 5}, "on_each_pair's_order": {"agree": 0, "disagree": 0, "too_close_to_tell": 10}, "mean_difference": 0.0, "mean_absolute_difference_as_percent_of_the_mean_size": null, "mean_absolute_difference_in_changes_between_members_as_percent_of_their_mean_size": null}}}]}